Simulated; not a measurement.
{"formula": "Sr6Ga2RuO12", "space_group": "C2/m", "property": "effective masses", "method": {"name": "r²SCAN without spin–orbit coupling or phonons, as the bare bands' conductivity masses, averaged over each edge's carriers at 300 K", "program": "The DFT code and BoltzTraP2 26.3.1", "known_error": "We have no test on magnets or on bands as narrow as its electrons' and holes', whose masses depend strongly on the functional, and whose real carriers often hop as small polarons."}, "notes": ["A carrier's mass is the harmonic mean over directions.", "The distance to the next band is the least at one k-point, among the states within 0.1 eV of the edge.", "The masses are averaged over magnetic domains.", "The moments are held in their order, which a real crystal may have lost at 300 K. Another order, even of nearly the same energy, can halve or double a heavy mass.", "The calculated cell is nearly 6 copies of a smaller one. That folds the bands, so the next band can be the same one, brought from another wavevector.", "The remaining notes are on the crystal's structure and ground state.", "r²SCAN can choose the wrong magnetic order, or give one to a crystal that really has none."], "caution": "Some of these results are doubtful; see the notes after them.", "structure": {"cell": {"a": 16.57, "b": 5.521, "c": 6.813, "beta": 113.8}, "sites": [["Sr", "4i", 0.1244, 0, 0.7182], ["Sr", "4i", 0.2196, 0, 0.2877], ["Sr", "4i", 0.4522, 0, 0.7078], ["Ga", "4i", 0.3301, 0, 0.999], ["Ru", "2a", 0, 0, 0], ["O", "4e", 0.25, 0.25, 0], ["O", "4i", 0.0522, 0, 0.3137], ["O", "4i", 0.2855, 0, 0.6819], ["O", "4i", 0.3907, 0, 0.3169], ["O", "8j", 0.0808, 0.2445, 0.9995]], "relaxed_in": "r²SCAN", "starting_structure": "a guess, made by putting other elements into another crystal's structure, and relaxing or resizing it with learned potentials"}, "values": {"electron_mass_mₑ": 6.8, "electron_masses_by_direction_mₑ": {"at 8° from a": 3.6, "along b": 10, "at 8° from the normal to the ab plane": 16}, "electron_density_of_states_mass_mₑ": 5.9, "effective_density_of_conduction_states_at_300_K_per_cm3": 3.6e+20, "distance_to_the_next_conduction_band_of_its_spin_eV": 0.67, "hole_mass_mₑ": 16, "hole_masses_by_direction_mₑ": {"at 4° from the normal to the bc plane": 14, "along b": 16, "at 4° from c": 19}, "hole_density_of_states_mass_mₑ": 16, "effective_density_of_valence_states_at_300_K_per_cm3": 1.6e+21, "distance_to_the_next_valence_band_of_its_spin_eV": 0.0}, "ground_state": {"method": "r²SCAN", "program": "dft", "energy_above_hull_meV_per_atom": 17, "magnetic_order": "antiferromagnetic"}, "notes_on_the_results": {"notes": ["The gap of these bands, 0.16 eV, is well under HSE06's, 0.86, but HSE06 can overstate the gaps of such compounds, so either may be the nearer.", "The real crystal may be a metal, without these band edges.", "The remaining notes are on the crystal's structure and ground state.", "In its magnetic order, a distortion strains the crystal by up to 0.7% and shifts atoms by up to 0.04 Å, which is averaged out in the structure that is given.", "Without a U, the gap in r²SCAN of a compound with moments on an open d shell can be several times too narrow.", "The ground state leaves out spin–orbit coupling, which is strong on Ru, and can change or remove the moments, and with them the order and any gap."]}, "run_times": {"this_property": ["r²SCAN single point with band energies, 6 runs (42 atoms, 192 k-points, spin-polarised): from 1.9 min (bands at 1 k-point) to 6.2 min (bands at 304 k-points) on 16 vCPUs (AMD EPYC), summing to 25 min.", "BoltzTraP2, band interpolation and Boltzmann transport (42 atoms, 20 bands, 434 irreducible k-points): 11 s on 4 vCPUs (AMD EPYC).", "Together these used 6.7 vCPU-hours."]}}